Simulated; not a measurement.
{"material": "P6/mmm TaB₂(0001) on I4₁/amd TiO₂(112)", "family": "metals on semiconductors and insulators", "design": {"substrate": "TiO2 I4_1/amd", "film": "TaB2", "fit": 1}, "method": "One abrupt interface between two stoichiometric slabs in vacuum, at 0 K, with the film strained to the substrate. Indices are on the axes of each space group's standard setting. Each crystal was relaxed beforehand in r²SCAN+rVV10 in VASP. The learned potential PET-MAD ranked its faces and endings, and with D3 chose the arrangement, and but for magnetic metals and some other magnets set the film's thinning and inner displacements and each slab's far face, which DFT holds as they are. r²SCAN+rVV10 in our DFT code (PAW, 480 eV, dipole correction) relaxed up to 6 Å on each side of the interface, and the same atoms of each slab alone, for up to three pairs of endings. The values are those of the pair with the highest work of separation less the cost of its two cuts, which is the potential's less what the bare slabs gain in DFT. Band edges are those of the unstrained bulk crystals in HSE06, plus any spin–orbit shift from r²SCAN in VASP, lined up by the atoms' potentials in each slab's middle, and followed to the interface along any field there.", "check_against_measurements": {"summary": "The barriers were compared with published measurements on 249 pairs, whatever face was measured and with a pair's two barriers related by its measured gap, and were 0.45 eV off for electrons and 0.53 for holes (root mean square), with the largest misses on wide gaps. Their differences between two substrates under one metal beat predicting none, though for electrons only narrowly without the gaps of over 5 eV, but those between two metals on one substrate didn't: they were 0.44 eV off against 0.38, though 70% of those measured at 0.2 eV or more had the right sign. The works were compared with those of 62 pairs, mostly from liquid drops on ceramics or glass and then raised by 28% (the median by which the solid metals' calculated surface energies exceed their liquids' measured surface tensions), and were 0.76 J/m² too high on average, most of all on nitrides, SiC and diamond, and their differences were worse than predicting none (1.04 against 0.54 J/m²). The dipole is unchecked. Where two metals' barriers were calculated to differ by 0.65 eV or more, the measured difference was typically a third of that, so a ranking of metals is the calculation's, and may not hold in real contacts. The 25 electron barriers that were calculated at 0.6 eV or less, with 1.5 eV or more for holes, were 0.5 eV too low on average. About a fifth of the library was added after this comparison: most of its magnets, ordered alloys and semimetals, every crystal of over 24 atoms, and those with Pr, Nd or a noble gas. Eleven electron barriers with those metals, seven of them Cr's, were then 0.77 eV off, or 0.43 without Cr on BN, which was 2.2 eV too low. Three more were stopped unfinished.", "properties": {"electron barrier": {"bar": "missed, with an error in a change of substrate of 0.63 eV, against a bar of 0.40 and 1.31 for predicting no change", "least_change_taken_as_resolved": "0.65 eV"}, "hole barrier": {"bar": "missed, with an error in a change of substrate of 0.80 eV, against a bar of 0.40 and 1.71 for predicting no change", "least_change_taken_as_resolved": "0.8 eV"}}, "failed": {"a barrier's change between two metals on one substrate": "an error of 0.44 eV, against a bar of 0.40 and 0.38 for predicting no change", "work of separation": "an error in a change of 1.04 J/m², against a bar of 0.45 and 0.54 for predicting no change"}}, "known_limit": "Against measurements of liquid metals on crystals with a gap, this method's works of separation did worse than predicting no change. They are those of ideal, clean faces, and can be many times the measured ones, above all on diamond, SiC and nitrides. Our DFT code often warns that a k-mesh, which is shifted off Γ, lacks the crystal's symmetry. For 107 bulk crystals with that warning, the HSE06 gaps were within 0.1 eV of VASP's. Its effect on the slabs is untested.", "warnings": ["Nothing tests how far the two crystals would react in time, or whether this interface could be grown. Other faces, endings or oxygen contents can give very different values."], "caution": "Some of these results are doubtful; see the notes after them.", "substrate": {"formula": "TiO2", "space_group": "I4_1/amd", "lattice_lengths_A": [3.785, 3.785, 9.516], "face": "(112)", "cells_in_the_ending": 1, "outer_planes_before_relaxing": "O₂, Ti₂ at 1.0 Å, O₂ at 1.9 Å, O₂ at 2.3 Å", "on_the_relaxed_bare_face": "each element's outermost atom lies at a depth of 0.0 Å for O and 1.0 Å for Ti", "hse06_gap_eV": 3.59, "r2scan_rvv10_gap_without_spin_orbit_coupling_eV": 2.48, "spin_orbit_coupling_included": false, "bare_ionisation_energy_eV": 8.77, "bare_electron_affinity_eV": 5.17}, "film": {"formula": "TaB2", "space_group": "P6/mmm", "lattice_lengths_A": [3.082, 3.082, 3.31], "face": "(0001)", "cells_in_the_ending": 1, "outer_planes_before_relaxing": "Ta, B₂ at 1.7 Å", "on_the_relaxed_bare_face": "each element's outermost atom lies at a depth of 0.0 Å for Ta and 1.5 Å for B", "note": "The lattice lengths are the unstrained crystal's, and the bare levels the strained film's.", "bare_work_function_eV": 4.89}, "fit": "10 cells of TaB₂(0001) on 3 of TiO₂(112), with [1-100] along [11-1], in 87.7 Å² and 264 atoms; the film is strained by +4.2% and +2.3% in the plane and −1.8% along its normal", "values": {"electron_barrier_eV": 0.2, "hole_barrier_eV": 3.39, "work_of_separation_J_per_m2": 2.17, "shortest_distance_across_A": 1.98, "interface_dipole_eV": -0.48}, "standard_errors": {"electron_barrier_eV": 0.2, "hole_barrier_eV": 0.2, "interface_dipole_eV": 0.2}, "definitions": {"electron_barrier_eV": "The substrate's conduction edge less the Fermi level.", "hole_barrier_eV": "The Fermi level less the substrate's valence edge.", "work_of_separation_J_per_m2": "The energy to part the interface into two relaxed slabs, with the film still strained.", "shortest_distance_across_A": "The shortest distance between an atom of the substrate and one of the film.", "interface_dipole_eV": "How far joining raises the film's levels against the substrate's, from where a common vacuum level puts them.", "standard_errors": "Rough allowances for tied endings, a field in a slab, charge in r²SCAN's bands or a semimetal's gap on the k-mesh. They aren't statistical, and leave out the method's own error."}, "search": ["the learned potential PET-MAD, with D3's dispersion, relaxed 32 placings of 2 pairs of endings, and has a work of separation of 2.32 J/m² for this one", "TiO₂ ends, before relaxing and in one cell of its face, in O₂, Ti₂ at 1.0 Å, O₂ at 1.9 Å, O₂ at 2.3 Å", "TaB₂ ends, before relaxing and in one cell of its face, in Ta, B₂ at 1.7 Å"], "other_endings": ["in the same DFT with TaB₂ ending in B₂, Ta at 1.7 Å, which ranks 1.18 J/m² behind: electron barrier 0.23 eV, hole barrier 3.37 eV, dipole +0.86 eV and work of separation 0.97 J/m², with a bare work function of 6.26 eV for TaB₂ and B–O nearest across (its joined cell's furthest atom, of O, moved 0.88 Å; less sure, for charge in r²SCAN's own bands and the start of a reaction or of mixing)"], "bonding": "shortest distance across 1.98 Å (Ta–O, the film's atom first); contacts within 1.17 times their covalent radii and 0.7 Å of both atoms' shortest: Ta–O 16.0 per nm² at 1.98–2.35 Å", "structure": {"cell_A": [[0.0, 5.459, 0.0], [-16.06, 0.0, 0.0], [0.0, 0.0, 44.8]], "symbols": "O O Ti Ti O O O O Ti Ti O O O O Ti Ti O O O O Ti Ti O O O O Ti Ti O O O O Ti Ti O O O O Ti Ti O O O O Ti Ti O O O O Ti Ti O O O O Ti Ti O O O O Ti Ti O O O O Ti Ti O O O O Ti Ti O O O O Ti Ti O O O O Ti Ti O O O O Ti Ti O O O O Ti Ti O O O O Ti Ti O O O O Ti Ti O O O O Ti Ti O O O O Ti Ti O O O O Ti Ti O O O O Ti Ti O O O O Ti Ti O O B B Ta B B Ta B B Ta B B Ta B B Ta B B Ta B B Ta B B Ta B B Ta B B Ta B B Ta B B Ta B B Ta B B Ta B B Ta B B Ta B B Ta B B Ta B B Ta B B Ta B B Ta B B Ta B B Ta B B Ta B B Ta B B Ta B B Ta B B Ta B B Ta B B Ta B B Ta B B Ta B B Ta B B Ta B B Ta B B Ta B B Ta B B Ta B B Ta B B Ta", "substrate_atoms": 144, "positions_from_the_learned_potential_A": [[-6.62, 4.95, 6.92], [-5.43, 2.22, 6.92], [-6.48, 1.0, 7.91], [-5.57, 3.73, 7.91], [-5.29, 0.15, 8.9], [-6.76, 2.88, 8.9], [-9.37, 3.52, 9.16], [-8.03, 0.79, 9.16], [-9.29, 5.18, 10.19], [-8.11, 2.45, 10.19], [-8.02, 4.19, 11.16], [-9.38, 1.46, 11.15], [-6.72, 2.12, 11.54], [-5.33, 4.85, 11.54], [-6.69, 3.83, 12.5], [-5.35, 1.1, 12.5], [-5.35, 2.83, 13.47], [-6.69, 0.1, 13.47], [-9.37, 0.79, 13.86], [-8.03, 3.52, 13.86], [-9.37, 2.52, 14.83], [-8.03, 5.25, 14.83], [-8.03, 1.52, 15.81], [-9.37, 4.25, 15.81], [-6.69, 4.94, 16.19], [-5.35, 2.21, 16.19], [-6.69, 1.21, 17.17], [-5.35, 3.94, 17.17], [-5.35, 0.21, 18.14], [-6.69, 2.94, 18.14], [-9.37, 3.62, 18.53], [-8.03, 0.9, 18.53], [-9.37, 5.35, 19.5], [-8.03, 2.62, 19.5], [-8.04, 4.34, 20.53], [-9.33, 1.61, 20.52], [-6.66, 2.35, 20.95], [-5.39, 5.08, 20.95], [-6.74, 4.1, 21.88], [-5.31, 1.37, 21.88], [-5.43, 3.08, 22.97], [-6.62, 0.35, 22.97], [-9.37, 1.15, 23.29], [-8.15, 3.88, 23.35], [-9.62, 2.88, 24.18], [-8.02, 0.1, 24.17], [-8.29, 2.0, 25.43], [-9.82, 4.76, 25.35], [-1.26, 4.95, 6.92], [-0.08, 2.22, 6.92], [-1.13, 1.0, 7.91], [-0.22, 3.73, 7.91], [-15.99, 0.15, 8.9], [-1.41, 2.88, 8.9], [-4.02, 3.52, 9.16], [-2.67, 0.79, 9.16], [-3.93, 5.18, 10.19], [-2.76, 2.45, 10.19], [-2.67, 4.19, 11.16], [-4.03, 1.46, 11.15], [-1.36, 2.12, 11.54], [-16.04, 4.85, 11.54], [-1.34, 3.83, 12.5], [-0.0, 1.1, 12.5], [-0.0, 2.83, 13.47], [-1.34, 0.1, 13.47], [-4.01, 0.79, 13.86], [-2.68, 3.52, 13.86], [-4.01, 2.52, 14.83], [-2.68, 5.25, 14.83], [-2.68, 1.52, 15.81], [-4.01, 4.25, 15.81], [-1.34, 4.94, 16.19], [-0.0, 2.21, 16.19], [-1.34, 1.21, 17.17], [0.0, 3.94, 17.17], [-0.0, 0.21, 18.14], [-1.34, 2.94, 18.14], [-4.01, 3.62, 18.53], [-2.68, 0.9, 18.53], [-4.01, 5.35, 19.5], [-2.68, 2.62, 19.5], [-2.72, 4.34, 20.52], [-4.01, 1.61, 20.53], [-1.38, 2.3, 20.85], [-0.03, 4.99, 20.84], [-1.33, 4.01, 21.84], [-0.01, 1.31, 21.74], [-0.09, 2.91, 22.82], [-1.21, 0.29, 22.84], [-3.9, 1.15, 23.34], [-2.68, 3.88, 23.3], [-4.02, 2.83, 24.15], [-2.41, 0.16, 24.2], [-2.22, 2.03, 25.34], [-3.75, 4.75, 25.44], [-11.97, 4.95, 6.92], [-10.78, 2.22, 6.92], [-11.83, 1.0, 7.91], [-10.92, 3.73, 7.91], [-10.64, 0.15, 8.9], [-12.11, 2.88, 8.9], [-14.73, 3.52, 9.16], [-13.38, 0.79, 9.16], [-14.64, 5.18, 10.19], [-13.47, 2.45, 10.19], [-13.37, 4.19, 11.16], [-14.73, 1.46, 11.15], [-12.07, 2.12, 11.54], [-10.68, 4.85, 11.54], [-12.04, 3.83, 12.5], [-10.71, 1.1, 12.5], [-10.71, 2.83, 13.47], [-12.04, 0.1, 13.47], [-14.72, 0.79, 13.86], [-13.38, 3.52, 13.86], [-14.72, 2.52, 14.83], [-13.38, 5.25, 14.83], [-13.38, 1.52, 15.81], [-14.72, 4.25, 15.81], [-12.04, 4.94, 16.19], [-10.71, 2.21, 16.19], [-12.04, 1.21, 17.17], [-10.71, 3.94, 17.17], [-10.71, 0.21, 18.14], [-12.04, 2.94, 18.14], [-14.72, 3.62, 18.53], [-13.38, 0.9, 18.53], [-14.72, 5.35, 19.5], [-13.38, 2.62, 19.5], [-13.36, 4.36, 20.44], [-14.75, 1.63, 20.44], [-12.02, 2.26, 20.84], [-10.67, 5.03, 20.84], [-12.04, 4.04, 21.73], [-10.71, 1.28, 21.84], [-10.84, 3.02, 22.84], [-11.96, 0.18, 22.81], [-14.72, 0.88, 23.03], [-13.39, 3.62, 23.03], [-14.61, 2.58, 24.02], [-13.49, 5.31, 24.02], [-13.08, 1.59, 24.71], [-15.02, 4.32, 24.71], [-11.64, 0.32, 37.88], [-13.25, 4.85, 37.88], [-11.64, 3.95, 36.3], [-11.64, 0.31, 34.69], [-13.25, 4.86, 34.69], [-11.64, 3.95, 33.09], [-11.64, 0.31, 31.46], [-13.25, 4.86, 31.46], [-11.63, 3.95, 29.82], [-11.65, 0.32, 28.19], [-13.24, 4.87, 28.18], [-11.49, 4.0, 26.65], [-14.85, 0.32, 37.88], [-0.4, 4.85, 37.88], [-14.86, 3.95, 36.3], [-14.86, 0.31, 34.69], [-0.4, 4.86, 34.69], [-14.86, 3.95, 33.09], [-14.86, 0.31, 31.46], [-0.4, 4.86, 31.46], [-14.86, 3.96, 29.82], [-14.87, 0.34, 28.17], [-0.42, 4.87, 28.16], [-14.85, 3.99, 26.65], [-13.25, 3.04, 37.88], [-14.86, 2.12, 37.88], [-13.25, 1.22, 36.3], [-13.25, 3.04, 34.69], [-14.86, 2.13, 34.69], [-13.25, 1.22, 33.09], [-13.25, 3.04, 31.46], [-14.86, 2.13, 31.46], [-13.25, 1.23, 29.82], [-13.24, 3.07, 28.18], [-14.87, 2.14, 28.18], [-13.25, 1.26, 26.65], [-2.01, 0.32, 37.88], [-3.61, 4.85, 37.88], [-2.01, 3.95, 36.3], [-2.01, 0.31, 34.69], [-3.62, 4.86, 34.69], [-2.01, 3.95, 33.09], [-2.01, 0.31, 31.46], [-3.61, 4.86, 31.46], [-2.0, 3.95, 29.83], [-2.02, 0.31, 28.22], [-3.63, 4.85, 28.28], [-2.1, 3.93, 26.7], [-0.4, 3.04, 37.88], [-2.01, 2.12, 37.88], [-0.4, 1.22, 36.3], [-0.4, 3.04, 34.69], [-2.01, 2.13, 34.69], [-0.4, 1.22, 33.09], [-0.4, 3.04, 31.46], [-2.01, 2.13, 31.46], [-0.41, 1.22, 29.82], [-0.4, 3.05, 28.19], [-2.04, 2.12, 28.25], [-0.56, 1.27, 26.65], [-5.22, 0.32, 37.88], [-6.83, 4.85, 37.88], [-5.22, 3.95, 36.3], [-5.22, 0.31, 34.69], [-6.83, 4.86, 34.69], [-5.22, 3.95, 33.09], [-5.22, 0.31, 31.46], [-6.83, 4.86, 31.46], [-5.22, 3.94, 29.86], [-5.24, 0.29, 28.28], [-6.81, 4.85, 28.25], [-5.22, 3.95, 26.74], [-3.61, 3.04, 37.88], [-5.22, 2.12, 37.88], [-3.61, 1.22, 36.3], [-3.61, 3.04, 34.69], [-5.22, 2.13, 34.69], [-3.61, 1.22, 33.09], [-3.61, 3.04, 31.46], [-5.22, 2.13, 31.46], [-3.62, 1.21, 29.84], [-3.64, 3.04, 28.25], [-5.23, 2.12, 28.25], [-3.69, 1.2, 26.74], [-8.43, 0.32, 37.88], [-10.04, 4.85, 37.88], [-8.43, 3.95, 36.3], [-8.43, 0.31, 34.69], [-10.04, 4.86, 34.69], [-8.43, 3.95, 33.09], [-8.43, 0.31, 31.46], [-10.04, 4.86, 31.46], [-8.43, 3.94, 29.84], [-8.41, 0.31, 28.25], [-10.01, 4.85, 28.25], [-8.36, 3.93, 26.74], [-6.82, 3.04, 37.88], [-8.43, 2.12, 37.88], [-6.83, 1.22, 36.3], [-6.83, 3.04, 34.69], [-8.43, 2.13, 34.69], [-6.83, 1.22, 33.09], [-6.83, 3.04, 31.46], [-8.43, 2.13, 31.46], [-6.83, 1.21, 29.86], [-6.81, 3.02, 28.28], [-8.42, 2.12, 28.28], [-6.83, 1.22, 26.74], [-10.04, 3.04, 37.88], [-11.64, 2.12, 37.88], [-10.04, 1.22, 36.3], [-10.04, 3.04, 34.69], [-11.64, 2.13, 34.69], [-10.04, 1.22, 33.09], [-10.04, 3.04, 31.46], [-11.64, 2.13, 31.46], [-10.04, 1.22, 29.83], [-10.02, 3.04, 28.22], [-11.63, 2.14, 28.16], [-9.94, 1.2, 26.7]], "relaxed_positions_A": [[-6.62, 4.95, 6.92], [-5.43, 2.22, 6.92], [-6.48, 1.0, 7.91], [-5.57, 3.73, 7.91], [-5.29, 0.15, 8.9], [-6.76, 2.88, 8.9], [-9.37, 3.52, 9.16], [-8.03, 0.79, 9.16], [-9.29, 5.18, 10.19], [-8.11, 2.45, 10.19], [-8.02, 4.19, 11.16], [-9.38, 1.46, 11.15], [-6.72, 2.12, 11.54], [-5.33, 4.85, 11.54], [-6.69, 3.83, 12.5], [-5.35, 1.1, 12.5], [-5.35, 2.83, 13.47], [-6.69, 0.1, 13.47], [-9.37, 0.79, 13.86], [-8.03, 3.52, 13.86], [-9.37, 2.52, 14.83], [-8.03, 5.25, 14.83], [-8.03, 1.52, 15.81], [-9.37, 4.25, 15.81], [-6.69, 4.94, 16.19], [-5.35, 2.21, 16.19], [-6.69, 1.21, 17.17], [-5.35, 3.94, 17.17], [-5.35, 0.21, 18.14], [-6.69, 2.94, 18.14], [-9.37, 3.62, 18.53], [-8.03, 0.9, 18.53], [-9.37, 5.35, 19.5], [-8.03, 2.62, 19.5], [-8.04, 4.35, 20.53], [-9.33, 1.61, 20.52], [-6.67, 2.36, 20.96], [-5.38, 5.09, 20.96], [-6.72, 4.08, 21.88], [-5.33, 1.35, 21.88], [-5.39, 3.1, 22.99], [-6.65, 0.37, 22.99], [-9.43, 1.11, 23.29], [-8.11, 3.84, 23.36], [-9.56, 2.82, 24.13], [-8.06, 0.07, 24.17], [-8.3, 1.96, 25.44], [-9.81, 4.73, 25.35], [-1.26, 4.95, 6.92], [-0.08, 2.22, 6.92], [-1.13, 1.0, 7.91], [-0.22, 3.73, 7.91], [-15.99, 0.15, 8.9], [-1.41, 2.88, 8.9], [-4.02, 3.52, 9.16], [-2.67, 0.79, 9.16], [-3.93, 5.18, 10.19], [-2.76, 2.45, 10.19], [-2.67, 4.19, 11.16], [-4.03, 1.46, 11.15], [-1.36, 2.12, 11.54], [-16.04, 4.85, 11.54], [-1.34, 3.83, 12.5], [0.0, 1.1, 12.5], [0.0, 2.83, 13.47], [-1.34, 0.1, 13.47], [-4.01, 0.79, 13.86], [-2.68, 3.52, 13.86], [-4.01, 2.52, 14.83], [-2.68, 5.25, 14.83], [-2.68, 1.52, 15.81], [-4.01, 4.25, 15.81], [-1.34, 4.94, 16.19], [0.0, 2.21, 16.19], [-1.34, 1.21, 17.17], [0.0, 3.94, 17.17], [0.0, 0.21, 18.14], [-1.34, 2.94, 18.14], [-4.01, 3.62, 18.53], [-2.68, 0.9, 18.53], [-4.01, 5.35, 19.5], [-2.68, 2.62, 19.5], [-2.71, 4.34, 20.52], [-4.0, 1.62, 20.53], [-1.36, 2.31, 20.84], [-0.01, 5.0, 20.84], [-1.31, 4.02, 21.82], [-0.01, 1.33, 21.75], [-0.04, 2.94, 22.8], [-1.25, 0.32, 22.81], [-3.94, 1.11, 23.36], [-2.62, 3.84, 23.29], [-3.99, 2.8, 24.17], [-2.49, 0.09, 24.14], [-2.23, 2.0, 25.35], [-3.75, 4.69, 25.44], [-11.97, 4.95, 6.92], [-10.78, 2.22, 6.92], [-11.83, 1.0, 7.91], [-10.92, 3.73, 7.91], [-10.64, 0.15, 8.9], [-12.11, 2.88, 8.9], [-14.73, 3.52, 9.16], [-13.38, 0.79, 9.16], [-14.64, 5.18, 10.19], [-13.47, 2.45, 10.19], [-13.37, 4.19, 11.16], [-14.73, 1.46, 11.15], [-12.07, 2.12, 11.54], [-10.68, 4.85, 11.54], [-12.04, 3.83, 12.5], [-10.71, 1.1, 12.5], [-10.71, 2.83, 13.47], [-12.04, 0.1, 13.47], [-14.72, 0.79, 13.86], [-13.38, 3.52, 13.86], [-14.72, 2.52, 14.83], [-13.38, 5.25, 14.83], [-13.38, 1.52, 15.81], [-14.72, 4.25, 15.81], [-12.04, 4.94, 16.19], [-10.71, 2.21, 16.19], [-12.04, 1.21, 17.17], [-10.71, 3.94, 17.17], [-10.71, 0.21, 18.14], [-12.04, 2.94, 18.14], [-14.72, 3.62, 18.53], [-13.38, 0.9, 18.53], [-14.72, 5.35, 19.5], [-13.38, 2.62, 19.5], [-13.38, 4.35, 20.46], [-14.72, 1.62, 20.46], [-12.03, 2.27, 20.84], [-10.69, 5.04, 20.84], [-12.04, 4.06, 21.75], [-10.74, 1.29, 21.82], [-10.79, 3.05, 22.81], [-12.0, 0.21, 22.8], [-14.76, 0.88, 23.09], [-13.34, 3.61, 23.09], [-14.58, 2.58, 24.03], [-13.53, 5.31, 24.03], [-13.07, 1.57, 24.72], [-15.03, 4.3, 24.72], [-11.64, 0.3, 37.88], [-13.25, 4.84, 37.88], [-11.64, 3.94, 36.29], [-11.64, 0.3, 34.69], [-13.25, 4.85, 34.69], [-11.64, 3.94, 33.08], [-11.64, 0.3, 31.46], [-13.25, 4.85, 31.46], [-11.64, 3.94, 29.83], [-11.67, 0.31, 28.19], [-13.24, 4.86, 28.16], [-11.47, 3.99, 26.67], [-14.85, 0.3, 37.88], [-0.4, 4.84, 37.88], [-14.86, 3.94, 36.29], [-14.86, 0.3, 34.69], [-0.4, 4.85, 34.69], [-14.86, 3.94, 33.08], [-14.86, 0.3, 31.46], [-0.4, 4.85, 31.46], [-14.87, 3.95, 29.84], [-14.86, 0.33, 28.17], [-0.41, 4.86, 28.14], [-14.84, 3.98, 26.66], [-13.25, 3.03, 37.88], [-14.86, 2.11, 37.88], [-13.25, 1.21, 36.29], [-13.25, 3.03, 34.69], [-14.86, 2.12, 34.69], [-13.25, 1.21, 33.08], [-13.25, 3.03, 31.46], [-14.86, 2.12, 31.46], [-13.24, 1.22, 29.84], [-13.24, 3.06, 28.17], [-14.87, 2.13, 28.16], [-13.27, 1.25, 26.66], [-2.01, 0.3, 37.88], [-3.61, 4.84, 37.88], [-2.01, 3.94, 36.29], [-2.01, 0.3, 34.69], [-3.61, 4.85, 34.69], [-2.01, 3.94, 33.08], [-2.01, 0.3, 31.46], [-3.61, 4.85, 31.46], [-2.0, 3.95, 29.83], [-2.02, 0.31, 28.22], [-3.63, 4.83, 28.27], [-2.08, 3.9, 26.71], [-0.4, 3.03, 37.88], [-2.01, 2.11, 37.88], [-0.4, 1.21, 36.29], [-0.4, 3.03, 34.69], [-2.01, 2.12, 34.69], [-0.4, 1.21, 33.08], [-0.4, 3.03, 31.46], [-2.01, 2.12, 31.46], [-0.41, 1.22, 29.83], [-0.37, 3.04, 28.19], [-2.03, 2.11, 28.24], [-0.58, 1.26, 26.67], [-5.22, 0.3, 37.88], [-6.83, 4.84, 37.88], [-5.22, 3.94, 36.29], [-5.22, 0.3, 34.69], [-6.83, 4.85, 34.69], [-5.22, 3.94, 33.08], [-5.22, 0.3, 31.46], [-6.83, 4.85, 31.46], [-5.22, 3.93, 29.87], [-5.24, 0.27, 28.28], [-6.82, 4.84, 28.22], [-5.2, 3.95, 26.75], [-3.61, 3.03, 37.88], [-5.22, 2.11, 37.88], [-3.61, 1.21, 36.29], [-3.61, 3.03, 34.69], [-5.22, 2.12, 34.69], [-3.61, 1.21, 33.08], [-3.61, 3.03, 31.46], [-5.22, 2.12, 31.46], [-3.62, 1.21, 29.85], [-3.64, 3.03, 28.24], [-5.23, 2.11, 28.22], [-3.67, 1.17, 26.76], [-8.43, 0.3, 37.88], [-10.04, 4.84, 37.88], [-8.43, 3.94, 36.29], [-8.43, 0.3, 34.69], [-10.04, 4.85, 34.69], [-8.43, 3.94, 33.08], [-8.43, 0.3, 31.46], [-10.04, 4.85, 31.46], [-8.43, 3.94, 29.85], [-8.41, 0.3, 28.24], [-10.01, 4.84, 28.24], [-8.38, 3.9, 26.76], [-6.82, 3.03, 37.88], [-8.43, 2.11, 37.88], [-6.83, 1.21, 36.29], [-6.83, 3.03, 34.69], [-8.43, 2.12, 34.69], [-6.83, 1.21, 33.08], [-6.83, 3.03, 31.46], [-8.43, 2.12, 31.46], [-6.82, 1.2, 29.87], [-6.8, 3.0, 28.28], [-8.42, 2.1, 28.27], [-6.85, 1.22, 26.75], [-10.04, 3.03, 37.88], [-11.64, 2.11, 37.88], [-10.04, 1.21, 36.29], [-10.04, 3.03, 34.69], [-11.64, 2.12, 34.69], [-10.04, 1.21, 33.08], [-10.04, 3.03, 31.46], [-11.64, 2.12, 31.46], [-10.05, 1.22, 29.83], [-10.02, 3.04, 28.22], [-11.63, 2.13, 28.14], [-9.96, 1.17, 26.71]], "largest_force_eV_per_A": 0.068}, "notes_on_the_results": {"warnings": ["The Fermi level has reached r²SCAN's own conduction band, whose carriers hold it back, so the barriers are less sure. The edges are read just behind the relaxed atoms."]}, "run_times": ["structure search with the learned potential PET-MAD and D3 (264 atoms): 512 s on 16 vCPUs (AMD EPYC).", "r²SCAN+rVV10 potentials and edges of a bulk crystal in our DFT code (6 atoms): 7 s on 16 vCPUs (Intel Xeon).", "HSE06 band edges of a bulk crystal in our DFT code (6 atoms): 8 s on 16 vCPUs (AMD EPYC).", "r²SCAN+rVV10 relaxation of a slab in our DFT code, 5 runs (120 to 264 atoms): 148 to 1,915 s each on 16 vCPUs (AMD EPYC, Intel Xeon).", "r²SCAN+rVV10 single point of a slab in our DFT code, 2 runs (264 atoms): 222 to 229 s each on 60 vCPUs (AMD EPYC, Intel Xeon).", "r²SCAN+rVV10 single point of a slab in our DFT code, 3 runs (120 to 144 atoms): 80 to 108 s each on 16 vCPUs (AMD EPYC)."]}